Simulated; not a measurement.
{"reaction": "Rh(Me-amd)(CO)2 + CH3OH → RhH(Me-amd)(CH3O)(CO)2", "what": "Oxidative addition in the gas: the metal inserts into the O–H bond of CH3OH.", "abbreviations": {"Me-amd": "N,N'-dimethylacetamidinate, C4H9N2"}, "about": "One reaction of two uncharged molecules in the gas. The first is a precursor for atomic layer or chemical vapour deposition, a fragment of one or the product of its earlier exchanges, and the other a co-reactant, etchant, by-product or radical that it may meet. Such reactions run where doses overlap, and are only analogues of those on a surface. The reaction was listed by rule, so the same pair may react faster in another way, and its molecules may never have been made. Each is taken as a monomer, though some, such as BH3 and many of Al's, dimerise. Formulas show which atoms are joined, and no multiple bonds.", "method": {"program": "PySCF 2.15.1, in Gaussian basis sets with density fitting. Elements beyond Kr have scalar-relativistic core potentials, and lighter ones no relativity.", "search": "The learned potential OrbMol-v2 searched each molecule's shapes, conformers and spins. It sought the path from random guesses with the bonds half made, and by drawing the free molecules together, and followed each saddle down on both sides. Isomers of one complex are taken to interconvert freely.", "structures": "The lowest few forms of each molecule and the lowest path's saddles were relaxed in ωB97X-D3(BJ), in def2-TZVP with def2-SVP on C and H. So were that path's intermediates, and the reactants' complex and the deepest one where the potential binds them by over 34 kJ/mol, in one whole spin. That functional also gave the harmonic vibrations (by finite differences), the dipoles, the Mayer bond orders and the Hirshfeld charges, whose free atoms are spherical, spin-restricted Hartree–Fock ones.", "energies": "Single points on those structures in def2-TZVPD, with no counterpoise correction. ωB97M-V is the main method, and each molecule has the spin that is lowest in it. Open shells are unrestricted, and so is a singlet saddle, pair's complex or molecule with a partly filled d shell, where ωB97X-D3(BJ) finds that lower. Those states were tested for stability only in that functional, from which the others start. The d⁰ molecules of Cr, Ru and Os were tested too, unless a doubt says otherwise, but are taken as open shells only where all four functionals prefer that by 8 kJ/mol or more, since exact exchange favours it. Other singlet molecules are restricted and untested. r²SCAN has no exact exchange, and usually puts barriers too low. Spin–orbit coupling is left out, but for the levels of free O, OH and halogen atoms, which are from separate first-order PBE0 runs in our DFT code.", "thermal_terms": "Ideal gases at 1 bar, of rigid rotors with unscaled harmonic vibrations, each in one conformer. The entropy of modes under about 100 cm⁻¹ is damped by Grimme's formula. All the methods share these terms.", "rates": "Transition-state theory from the free reactants over each saddle, with Eckart's tunnelling. That is in series with their meeting, as hard spheres 5 Å across, and with the products' parting, by detailed balance with such a meeting (or for a single product, with its falling apart at kT/h). They're forward rates, in the limit of high pressure, with any complex in a steady state. An error of 10 kJ/mol changes one eightfold at 300 °C. The shared entropies' error can be tenfold too, and isn't in the spread."}, "known_errors": ["Against measurements on small molecules, ωB97M-V missed three of our five marks. Its reaction enthalpies are off by 7 kJ/mol on average (8%) in 27 cases with no transition metal, which passed, and by 20 (24%) in 14 with one, which missed. Its 16 rates of abstraction are off threefold on average, which passed. Its 12 other rates are off twentyfold, and their changes between like cases by 106%, which missed. The worst are its only two of transition metals: Ti(NMe2)4 with NH3 is ten million times too slow, for no known reason, and Fe(CO)4 with H2, which changes spin, 20,000 times too fast. Its 20 activation energies are off by 7 kJ/mol (42%), which missed. In that order CCSD(T), which lacks that Ti case, is off by 6%, 16%, elevenfold, eightfold and 21%. Four more cases have no calculated rate. Nearly all the rates are of silanes and germanes, and none is of Mo, W, Ru, Rh or Ir, nor of an exchange between centres, a silylation, an addition to an oxo or a transfer of O.", "In 47 random cases with a rate, most of them small, a separate search from other random starts gave one over ten times higher in 1 (2%), by 300,000 times, and over ten times lower in 2.", "DFT refines only the potential's lowest saddle for a stage, unless that fails. "], "molecules": {"Rh(Me-amd)(CO)2": {"spin": "singlet", "charges_e": ["Rh +0.22"], "dipole_D": 3.68, "symmetry_number": 1}, "CH3OH": {"spin": "singlet", "reacting_bonds": ["O–H 0.96 Å, order 0.98"], "charges_e": ["O -0.26"], "dipole_D": 1.78, "symmetry_number": 1}, "RhH(Me-amd)(CH3O)(CO)2": {"spin": "singlet", "reacting_bonds": ["Rh–O 2.00 Å, order 0.72", "Rh–H 1.56 Å, order 0.87"], "charges_e": ["Rh +0.42"], "dipole_D": 1.6, "symmetry_number": 1}}, "the_parted_bond_in_the_product": "O–H 2.59 Å, order 0.00", "reaction_enthalpy_at_298_K_kJ_mol": {"ωB97M-V": 82.7, "PW6B95-D3(BJ)": 94.0, "PBE0-D3(BJ)": 89.9, "r²SCAN-D4": 57.6, "range": "36.4 kJ/mol, 45% of their mean size", "signs": "agree"}, "of_which_zero_point_kJ_mol": -0.9, "reaction_entropy_at_298_K_J_mol_K": -175.7, "ωB97M-V_reaction_free_energy_at_1_bar_kJ_mol": {"100 °C": 148.6, "200 °C": 166.5, "300 °C": 184.1, "400 °C": 201.6}, "paths": [{"whole_spin": "singlet", "tries": 240, "path": "The lowest found. A lower one may exist.", "stages": [{"saddle_between": "the reactants' complex and the product, by descents on the potential, whose saddle is like this one", "imaginary_mode_cm-1": "1249i", "enthalpy_over_the_free_reactants_at_298_K_kJ_mol": {"ωB97M-V": 174.6, "PW6B95-D3(BJ)": 179.7, "PBE0-D3(BJ)": 171.5, "r²SCAN-D4": 137.9, "range": "41.8 kJ/mol, 25% of their mean size", "signs": "agree"}, "of_which_zero_point_kJ_mol": -7.2, "entropy_at_298_K_J_mol_K": -168.9, "parting": ["O–H 1.45 Å, order 0.30"], "forming": ["Rh–O 2.09 Å, order 0.48", "Rh–H 1.58 Å, order 0.64"], "charge_on_the_first_reactants_atoms_e": 0.19, "structure_Å": "Rh 0.00 0.00 0.00; C -0.95 -3.42 0.33; H -0.39 -3.70 -0.57; H -0.72 -4.18 1.10; H -2.02 -3.49 0.09; N -0.55 -2.09 0.73; C -0.97 -1.52 1.83; C -1.91 -2.13 2.84; H -1.56 -1.93 3.86; H -1.99 -3.22 2.70; H -2.91 -1.69 2.72; N -0.51 -0.26 1.97; C -1.13 0.72 2.83; H -1.30 0.31 3.84; H -2.09 1.08 2.42; H -0.46 1.58 2.93; C 0.44 0.12 -1.85; O 0.73 0.20 -2.95; C 1.78 0.24 0.55; O 2.83 0.42 0.95; C -2.56 0.59 -1.49; H -2.05 1.28 -2.19; H -3.61 0.91 -1.41; H -2.55 -0.42 -1.94; O -1.99 0.60 -0.20; H -0.77 1.38 -0.13"}], "lowest_complexes_found": [{"what": "the reactants' complex", "enthalpy_over_the_free_reactants_at_298_K_kJ_mol": {"ωB97M-V": -24.4, "PW6B95-D3(BJ)": -21.7, "PBE0-D3(BJ)": -24.1, "r²SCAN-D4": -27.6, "range": "5.9 kJ/mol, 24% of their mean size", "signs": "agree"}, "entropy_at_298_K_J_mol_K": -142.5, "parting": ["O–H 0.97 Å, order 0.93"], "forming": ["Rh–O 3.30 Å, order 0.03", "Rh–H 2.38 Å, order 0.05"], "charge_on_the_first_reactants_atoms_e": 0.05}]}], "rates": {"°C": [100, 200, 300, 400], "log10_rate_constant_cm3_per_molecule_and_s": {"ωB97M-V": [-39.2, -34.1, -30.7, -28.2], "PW6B95-D3(BJ)": [-39.9, -34.6, -31.1, -28.6], "PBE0-D3(BJ)": [-38.8, -33.7, -30.4, -28.0], "r²SCAN-D4": [-34.1, -30.0, -27.3, -25.4], "range": [5.8, 4.6, 3.8, 3.2]}, "ωB97M-V_log10_chance_per_collision": [-29.8, -24.7, -21.4, -19.0], "ωB97M-V_limited_at_300_°C_by": "a saddle", "ωB97M-V_tunnelling_factor_at_the_highest_saddle": [3.3, 2.0, 1.6, 1.4]}, "doubts": ["A single product has to lose its energy in collisions, so at a reactor's low pressure the rate can be far lower, or the product may fall apart in another way.", "Some of these results are doubtful; see the notes after them."], "notes_on_the_results": {"doubts": ["In ωB97X-D3(BJ) RhH(Me-amd)(CH3O)(CO)2 has a singlet form at least 51 kJ/mol lower, in which a new N–C bond has formed, so it may not last."]}, "run_times": ["search over shapes, conformers and spins, with the learned potential OrbMol-v2, 2 runs (6 to 20 atoms): 12 to 113 s each on 4 vCPUs (AMD EPYC).", "ωB97X-D3(BJ) relaxations and vibrations, and single points in four functionals, in PySCF, 2 runs (20 to 26 atoms): 1,319 to 5,344 s each on 16 vCPUs (AMD EPYC).", "ωB97X-D3(BJ) relaxations and vibrations, and single points in four functionals, in PySCF (6 atoms): 31 s on 4 vCPUs (AMD EPYC).", "search over shapes, conformers and spins, with the learned potential OrbMol-v2 (26 atoms): 228 s on 16 vCPUs (AMD EPYC).", "search for a reaction's path, with the learned potential OrbMol-v2, 3 runs (26 atoms): 1,305 to 1,486 s each on 16 vCPUs (AMD EPYC).", "ωB97X-D3(BJ) saddle search and vibrations, and single points in four functionals, in PySCF (26 atoms): 2,437 s on 16 vCPUs (AMD EPYC).", "ωB97X-D3(BJ) relaxation of a complex, its vibrations, and single points in four functionals, in PySCF (26 atoms): 2,820 s on 16 vCPUs (AMD EPYC)."]}